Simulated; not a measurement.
{"material": "P3₁21 BiPO₄(0001) on P6₃/mmc BN(0001)", "family": "junctions of semiconductors and insulators", "design": {"substrate": "BN", "film": "BiPO4", "fit": 1}, "method": "One abrupt interface between two stoichiometric slabs in vacuum, at 0 K, with the film strained to the substrate. Indices are on the axes of each space group's standard setting. Each crystal was relaxed beforehand in r²SCAN+rVV10 in VASP. The learned potential PET-MAD ranked its faces and endings, and with D3 chose the arrangement, and but for magnetic metals and some other magnets set the film's thinning and inner displacements and each slab's far face, which DFT holds as they are. r²SCAN+rVV10 in our DFT code (PAW, 480 eV, dipole correction) relaxed up to 6 Å on each side of the interface, and the same atoms of each slab alone, for up to three pairs of endings. The values are those of the pair with the highest work of separation less the cost of its two cuts, which is the potential's less what the bare slabs gain in DFT. Band edges are those of the unstrained bulk crystals in HSE06, plus any spin–orbit shift, lined up by the atoms' potentials in each slab's middle, and followed to the interface along any field there. The spin–orbit shifts of BiPO₄ are HSE06's own, on that build. They're how far the whole zone's edges move, against the mean potential, when the coupling is turned on.", "check_against_measurements": {"summary": "The valence offsets were compared with published measurements on 103 pairs, whatever face was measured, and the conduction offsets on 40, many of them derived from measured gaps. They were 0.91 and 0.93 eV off (root mean square). Half of the valence offsets were within 0.38 eV, but 19 missed by over 1 eV, and the worst by 3.9 eV. Sorted afterwards, those with a face that is said to be made neutral by a partly filled plane, or with a warning of a field, did no better than predicting no change, and those with a gap of over 6 eV were about 1.2 eV off. The work and the dipole are unchecked. About a fifth of the library was added after this comparison: most of its magnets, ordered alloys and semimetals, every crystal of over 24 atoms, and those with Pr, Nd or a noble gas.", "properties": {"valence offset": {"bar": "missed, with a mean error in a change of 0.92 eV, against a bar of 0.35 and 1.76 for predicting no change", "least_change_taken_as_resolved": "0.95 eV"}, "conduction offset": {"bar": "missed, with a mean error in a change of 0.70 eV, against a bar of 0.35 and 1.42 for predicting no change", "least_change_taken_as_resolved": "0.95 eV"}}}, "warnings": ["Nothing tests how far the two crystals would react in time, or whether this interface could be grown. Other faces, endings or oxygen contents can give very different values."], "caution": "Some of these results are doubtful; see the notes after them.", "substrate": {"formula": "BN", "space_group": "P6_3/mmc", "lattice_lengths_A": [2.502, 2.502, 6.471], "face": "(0001)", "cells_in_the_ending": 1, "outer_planes_before_relaxing": "BN, BN at 3.2 Å", "on_the_relaxed_bare_face": "each element's outermost atom lies at a depth of 0.0 Å for N and 0.0 Å for B", "hse06_gap_eV": 5.5, "r2scan_rvv10_gap_without_spin_orbit_coupling_eV": 4.72, "spin_orbit_coupling_included": false, "bare_ionisation_energy_eV": 6.63, "bare_electron_affinity_eV": 1.13}, "film": {"formula": "BiPO4", "space_group": "P3_121", "lattice_lengths_A": [6.953, 6.953, 6.444], "face": "(0001)", "cells_in_the_ending": 2, "outer_planes_before_relaxing": "BiO₄, P₂ at 1.1 Å, Bi₂O₆ at 2.1 Å, O₂ at 2.4 Å", "on_the_relaxed_bare_face": "each element's outermost atom lies at a depth of 0.0 Å for O, 0.4 Å for Bi and 1.1 Å for P", "note": "The lattice lengths are the unstrained crystal's, and the bare levels the strained film's.", "hse06_gap_eV": 4.91, "r2scan_rvv10_gap_without_spin_orbit_coupling_eV": 4.89, "spin_orbit_coupling_included": true, "bare_ionisation_energy_eV": 8.12, "bare_electron_affinity_eV": 3.21}, "fit": "2 cells of BiPO₄(0001) on 14 of BN(0001), with [1-210] along [5-4-10], in 75.9 Å² and 276 atoms; the film is strained by −4.8% and −4.8% in the plane and +2.2% along its normal", "values": {"valence_offset_eV": -1.32, "conduction_offset_eV": -1.91, "work_of_separation_J_per_m2": 0.27, "shortest_distance_across_A": 2.72, "interface_dipole_eV": 0.17, "alignment": "staggered (type II), with the lower conduction edge in BiPO₄ and the higher valence edge in BN"}, "standard_errors": {}, "definitions": {"valence_offset_eV": "The film's valence edge less the substrate's.", "conduction_offset_eV": "The film's conduction edge less the substrate's.", "work_of_separation_J_per_m2": "The energy to part the interface into two relaxed slabs, with the film still strained.", "shortest_distance_across_A": "The shortest distance between an atom of the substrate and one of the film.", "interface_dipole_eV": "How far joining raises the film's levels against the substrate's, from where a common vacuum level puts them."}, "search": ["the learned potential PET-MAD, with D3's dispersion, relaxed 32 placings, and has a work of separation of 0.32 J/m² for this one", "BN ends, before relaxing and in one cell of its face, in BN, BN at 3.2 Å", "BiPO₄(0001) is made neutral by a partly filled outer plane, and ends, before relaxing and in 2 cells of its face, in BiO₄, P₂ at 1.1 Å, Bi₂O₆ at 2.1 Å, O₂ at 2.4 Å", "BiPO₄ is chiral, and the search may have laid it in either hand"], "other_endings": [], "bonding": "shortest distance across 2.72 Å (O–B, the film's atom first); contacts within 1.17 times their covalent radii and 0.7 Å of both atoms' shortest: none", "structure": {"cell_A": [[-1.251, 6.501, 0.0], [-11.26, -2.167, 0.0], [0.0, 0.0, 53.76]], "symbols": "B N B N B N B N B N B N B N B N B N B N B N B N B N B N B N B N B N B N B N B N B N B N B N B N B N B N B N B N B N B N B N B N B N B N B N B N B N B N B N B N B N B N B N B N B N B N B N B N B N B N B N B N B N B N B N B N B N B N B N B N B N B N B N B N B N B N B N B N B N B N B N B N B N B N B N B N B N B N B N B N B N B N B N B N Bi O O O O P P O O O O Bi Bi O O O O P P O O O O Bi Bi O O O O P P O O O O Bi Bi O O O O P P O O O O Bi Bi O O O O P P O O O O Bi Bi O O O O P P O O O O Bi Bi O O O O P P O O O O Bi Bi O O O O P P O O O O Bi Bi O O O O P P O O O O Bi", "substrate_atoms": 168, "positions_from_the_learned_potential_A": [[-9.99, 1.44, 7.38], [-8.74, 0.72, 7.38], [-8.77, 0.71, 10.7], [-10.02, 1.44, 10.7], [-10.01, 1.44, 14.07], [-8.76, 0.72, 14.07], [-8.76, 0.72, 17.3], [-10.01, 1.44, 17.3], [-10.02, 1.47, 20.66], [-8.77, 0.75, 20.65], [-8.82, 0.8, 23.98], [-10.08, 1.52, 23.97], [-11.24, 3.61, 7.38], [-9.99, 2.89, 7.38], [-10.02, 2.88, 10.7], [-11.27, 3.6, 10.7], [-11.26, 3.61, 14.07], [-10.01, 2.89, 14.07], [-10.01, 2.89, 17.3], [-11.26, 3.61, 17.3], [-11.28, 3.64, 20.66], [-10.03, 2.92, 20.65], [-10.08, 2.96, 23.96], [-11.33, 3.69, 23.9], [-7.49, 1.44, 7.38], [-6.24, 0.72, 7.38], [-6.27, 0.71, 10.7], [-7.52, 1.44, 10.7], [-7.51, 1.44, 14.07], [-6.26, 0.72, 14.07], [-6.26, 0.72, 17.3], [-7.51, 1.44, 17.3], [-7.52, 1.47, 20.66], [-6.27, 0.75, 20.66], [-6.33, 0.8, 24.03], [-7.58, 1.52, 23.94], [-8.74, 3.61, 7.38], [-7.49, 2.89, 7.38], [-7.52, 2.88, 10.7], [-8.77, 3.6, 10.7], [-8.76, 3.61, 14.07], [-7.51, 2.89, 14.07], [-7.51, 2.89, 17.3], [-8.76, 3.61, 17.3], [-8.77, 3.64, 20.66], [-7.52, 2.91, 20.66], [-7.58, 2.96, 24.0], [-8.83, 3.68, 23.99], [-8.74, -0.72, 7.38], [-8.74, 5.06, 7.38], [-8.77, 5.05, 10.7], [-8.77, -0.73, 10.7], [-8.76, -0.72, 14.07], [-7.51, -1.44, 14.07], [-7.51, -1.44, 17.3], [-8.76, -0.72, 17.3], [-8.77, -0.7, 20.65], [-7.52, -1.42, 20.65], [-7.58, -1.37, 24.0], [-8.83, -0.65, 23.98], [-4.99, 1.44, 7.38], [-3.74, 0.72, 7.38], [-3.76, 0.71, 10.7], [-5.01, 1.44, 10.7], [-5.0, 1.44, 14.07], [-3.75, 0.72, 14.07], [-3.75, 0.72, 17.3], [-5.0, 1.44, 17.3], [-5.02, 1.47, 20.67], [-3.77, 0.75, 20.67], [-3.83, 0.8, 24.05], [-5.07, 1.52, 24.02], [-6.24, 3.61, 7.38], [-4.99, 2.89, 7.38], [-5.01, 2.88, 10.7], [-6.27, 3.6, 10.7], [-6.26, 3.61, 14.07], [-5.0, 2.89, 14.07], [-5.0, 2.89, 17.3], [-6.26, 3.61, 17.3], [-6.27, 3.64, 20.67], [-5.02, 2.92, 20.67], [-5.09, 2.96, 24.07], [-6.33, 3.69, 24.02], [-6.24, -0.72, 7.38], [-6.24, 5.06, 7.38], [-6.27, 5.05, 10.7], [-6.27, -0.73, 10.7], [-6.26, -0.72, 14.07], [-6.26, 5.06, 14.07], [-6.26, 5.06, 17.3], [-6.26, -0.72, 17.3], [-6.27, -0.7, 20.67], [-6.27, 5.08, 20.66], [-6.33, 5.13, 24.04], [-6.33, -0.65, 24.0], [-2.49, 1.44, 7.38], [-1.23, 0.72, 7.38], [-1.26, 0.71, 10.7], [-2.51, 1.44, 10.7], [-2.5, 1.44, 14.07], [-1.25, 0.72, 14.07], [-1.25, 0.72, 17.3], [-2.5, 1.44, 17.3], [-2.52, 1.47, 20.67], [-1.27, 0.74, 20.66], [-1.31, 0.79, 24.03], [-2.57, 1.52, 24.05], [-3.74, 3.61, 7.38], [-2.49, 2.89, 7.38], [-2.51, 2.88, 10.7], [-3.76, 3.6, 10.7], [-3.75, 3.61, 14.07], [-2.5, 2.89, 14.07], [-2.5, 2.89, 17.3], [-3.75, 3.61, 17.3], [-3.76, 3.64, 20.67], [-2.51, 2.91, 20.66], [-2.56, 2.96, 24.02], [-3.82, 3.69, 24.12], [-4.99, 5.78, 7.38], [-3.74, 5.06, 7.38], [-3.76, 5.05, 10.7], [-5.01, 5.77, 10.7], [-5.0, 5.78, 14.07], [-3.75, 5.06, 14.07], [-3.75, 5.06, 17.3], [-5.0, 5.78, 17.3], [-3.77, -0.7, 20.67], [-3.77, 5.08, 20.67], [-3.82, 5.14, 24.07], [-3.83, -0.65, 24.07], [-11.24, -0.72, 7.38], [-9.99, -1.44, 7.38], [-10.02, -1.45, 10.7], [-11.27, -0.73, 10.7], [-11.26, -0.72, 14.07], [-10.01, -1.44, 14.07], [-10.01, -1.44, 17.3], [-11.26, -0.72, 17.3], [-11.28, -0.7, 20.66], [-10.03, -1.42, 20.65], [-10.07, -1.38, 23.96], [-11.33, -0.65, 23.99], [-1.23, 3.61, 7.38], [-11.24, 0.72, 7.38], [-11.27, 0.71, 10.7], [-1.26, 3.6, 10.7], [-1.25, 3.61, 14.07], [-11.26, 0.72, 14.07], [-11.26, 0.72, 17.3], [-1.25, 3.61, 17.3], [-1.26, 3.64, 20.66], [-11.28, 0.75, 20.65], [-11.33, 0.8, 23.99], [-1.32, 3.68, 23.97], [-2.49, 5.78, 7.38], [-1.23, 5.06, 7.38], [-1.26, 5.05, 10.7], [-2.51, 5.77, 10.7], [-2.5, 5.78, 14.07], [-1.25, 5.06, 14.07], [-1.25, 5.06, 17.3], [-2.5, 5.78, 17.3], [-2.51, 5.8, 20.67], [-1.27, 5.08, 20.65], [-1.31, 5.13, 24.0], [-2.57, 5.85, 24.0], [-8.6, -1.16, 45.87], [-7.8, 4.66, 46.08], [-0.49, 2.04, 46.38], [-5.54, 3.54, 45.92], [-9.55, 0.79, 45.56], [-6.5, 4.46, 45.21], [-11.11, 0.69, 45.32], [-4.77, -0.65, 44.73], [-11.58, 2.18, 45.12], [-6.83, 3.66, 43.87], [-11.33, -0.05, 43.95], [-5.75, 1.48, 44.37], [-1.48, 5.81, 44.06], [-7.65, -0.28, 44.02], [-3.06, 4.38, 43.83], [-3.76, 1.96, 43.85], [-10.4, 4.36, 43.92], [-8.34, -1.18, 42.97], [-3.35, 3.14, 42.96], [-8.62, 4.61, 42.06], [-2.2, 2.72, 42.06], [-4.45, 3.48, 41.93], [-9.25, -0.48, 41.97], [-6.38, 4.76, 41.95], [-11.25, 0.61, 41.85], [-5.84, 0.81, 42.07], [-12.06, 2.95, 42.04], [-7.04, 2.85, 41.34], [-0.66, 0.66, 41.56], [-6.38, 1.59, 40.84], [-1.38, 5.93, 40.82], [-7.46, 0.87, 40.03], [-2.46, 5.2, 40.03], [-5.29, 1.86, 39.76], [-11.55, 4.03, 39.76], [-8.34, -1.13, 39.73], [-3.34, 3.21, 39.73], [-7.27, 4.88, 39.71], [-1.02, 2.72, 39.71], [-4.89, 4.73, 39.44], [-9.89, 0.4, 39.44], [-6.17, 4.89, 38.64], [-11.18, 0.55, 38.64], [-4.88, -0.34, 37.8], [-11.14, 1.82, 37.8], [-6.39, 3.79, 37.59], [-11.39, -0.54, 37.59], [-6.16, 1.43, 37.54], [-1.16, 5.76, 37.54], [-7.79, -0.3, 37.5], [-2.78, 4.04, 37.5], [-4.06, 2.03, 37.29], [-10.32, 4.19, 37.29], [-8.31, -1.29, 36.45], [-3.31, 3.04, 36.45], [-8.46, 4.55, 35.63], [-2.21, 2.38, 35.63], [-4.18, 3.72, 35.38], [-9.18, -0.61, 35.38], [-6.3, 4.77, 35.36], [-11.31, 0.44, 35.36], [-5.72, 0.55, 35.31], [-11.98, 2.72, 35.31], [-6.84, 2.65, 35.07], [-0.59, 0.49, 35.07], [-6.33, 1.48, 34.25], [-1.32, 5.82, 34.25], [-7.46, 0.87, 33.44], [-2.46, 5.2, 33.44], [-5.29, 1.86, 33.18], [-11.55, 4.03, 33.18], [-8.34, -1.13, 33.15], [-3.34, 3.21, 33.15], [-7.27, 4.88, 33.13], [-1.02, 2.72, 33.13], [-4.89, 4.73, 32.86], [-9.89, 0.4, 32.86], [-6.17, 4.91, 32.06], [-11.17, 0.68, 32.07], [-4.84, -0.33, 31.19], [-11.09, 2.01, 31.3], [-6.45, 3.84, 30.95], [-11.42, -0.33, 30.89], [-6.14, 1.4, 30.93], [-1.3, 5.86, 31.06], [-7.62, -0.46, 31.0], [-2.57, 3.92, 31.01], [-4.0, 2.05, 30.9], [-10.56, 4.39, 30.43], [-8.41, -1.06, 29.81], [-3.26, 3.01, 30.0], [-8.68, 4.8, 28.83], [-2.28, 2.33, 29.01], [-4.19, 3.79, 29.05], [-9.13, 0.09, 29.09], [-6.56, 4.69, 28.84], [-11.19, 0.59, 28.85], [-5.37, 0.9, 28.76], [-1.38, 5.19, 28.94], [-7.09, 2.62, 28.45], [-0.23, 0.91, 27.69], [-6.16, 1.65, 27.63], [-1.66, 5.87, 27.56], [-6.8, 0.72, 26.68], [-3.19, 5.57, 27.21], [-5.21, 2.66, 26.83], [-12.08, 2.99, 26.55], [-3.23, 3.4, 27.06]], "relaxed_positions_A": [[-9.99, 1.44, 7.38], [-8.74, 0.72, 7.38], [-8.77, 0.71, 10.7], [-10.02, 1.44, 10.7], [-10.01, 1.44, 14.07], [-8.76, 0.72, 14.07], [-8.76, 0.72, 17.3], [-10.01, 1.44, 17.3], [-10.03, 1.48, 20.6], [-8.78, 0.76, 20.59], [-8.81, 0.79, 23.89], [-10.07, 1.51, 23.89], [-11.24, 3.61, 7.38], [-9.99, 2.89, 7.38], [-10.02, 2.88, 10.7], [-11.27, 3.6, 10.7], [-11.26, 3.61, 14.07], [-10.01, 2.89, 14.07], [-10.01, 2.89, 17.3], [-11.26, 3.61, 17.3], [-11.28, 3.64, 20.6], [-10.03, 2.92, 20.59], [-10.07, 2.96, 23.88], [-11.31, 3.68, 23.83], [-7.49, 1.44, 7.38], [-6.24, 0.72, 7.38], [-6.27, 0.71, 10.7], [-7.52, 1.44, 10.7], [-7.51, 1.44, 14.07], [-6.26, 0.72, 14.07], [-6.26, 0.72, 17.3], [-7.51, 1.44, 17.3], [-7.53, 1.48, 20.6], [-6.28, 0.75, 20.61], [-6.32, 0.79, 23.93], [-7.56, 1.52, 23.86], [-8.74, 3.61, 7.38], [-7.49, 2.89, 7.38], [-7.52, 2.88, 10.7], [-8.77, 3.6, 10.7], [-8.76, 3.61, 14.07], [-7.51, 2.89, 14.07], [-7.51, 2.89, 17.3], [-8.76, 3.61, 17.3], [-8.78, 3.64, 20.6], [-7.53, 2.92, 20.6], [-7.57, 2.95, 23.89], [-8.81, 3.68, 23.89], [-8.74, -0.72, 7.38], [-8.74, 5.06, 7.38], [-8.77, 5.05, 10.7], [-8.77, -0.73, 10.7], [-8.76, -0.72, 14.07], [-7.51, -1.44, 14.07], [-7.51, -1.44, 17.3], [-8.76, -0.72, 17.3], [-8.78, -0.69, 20.6], [-7.53, -1.41, 20.6], [-7.56, -1.37, 23.9], [-8.81, -0.65, 23.89], [-4.99, 1.44, 7.38], [-3.74, 0.72, 7.38], [-3.76, 0.71, 10.7], [-5.01, 1.44, 10.7], [-5.0, 1.44, 14.07], [-3.75, 0.72, 14.07], [-3.75, 0.72, 17.3], [-5.0, 1.44, 17.3], [-5.03, 1.48, 20.62], [-3.78, 0.75, 20.63], [-3.82, 0.79, 23.96], [-5.06, 1.51, 23.94], [-6.24, 3.61, 7.38], [-4.99, 2.89, 7.38], [-5.01, 2.88, 10.7], [-6.27, 3.6, 10.7], [-6.26, 3.61, 14.07], [-5.0, 2.89, 14.07], [-5.0, 2.89, 17.3], [-6.26, 3.61, 17.3], [-6.28, 3.64, 20.61], [-5.03, 2.92, 20.62], [-5.08, 2.95, 23.99], [-6.31, 3.68, 23.94], [-6.24, -0.72, 7.38], [-6.24, 5.06, 7.38], [-6.27, 5.05, 10.7], [-6.27, -0.73, 10.7], [-6.26, -0.72, 14.07], [-6.26, 5.06, 14.07], [-6.26, 5.06, 17.3], [-6.26, -0.72, 17.3], [-6.28, -0.69, 20.61], [-6.28, 5.09, 20.62], [-6.32, 5.13, 23.94], [-6.31, -0.65, 23.9], [-2.49, 1.44, 7.38], [-1.23, 0.72, 7.38], [-1.26, 0.71, 10.7], [-2.51, 1.44, 10.7], [-2.5, 1.44, 14.07], [-1.25, 0.72, 14.07], [-1.25, 0.72, 17.3], [-2.5, 1.44, 17.3], [-2.52, 1.48, 20.62], [-1.27, 0.75, 20.62], [-1.3, 0.79, 23.93], [-2.56, 1.52, 23.97], [-3.74, 3.61, 7.38], [-2.49, 2.89, 7.38], [-2.51, 2.88, 10.7], [-3.76, 3.6, 10.7], [-3.75, 3.61, 14.07], [-2.5, 2.89, 14.07], [-2.5, 2.89, 17.3], [-3.75, 3.61, 17.3], [-3.78, 3.64, 20.62], [-2.52, 2.92, 20.63], [-2.54, 2.96, 23.94], [-3.81, 3.68, 24.1], [-4.99, 5.78, 7.38], [-3.74, 5.06, 7.38], [-3.76, 5.05, 10.7], [-5.01, 5.77, 10.7], [-5.0, 5.78, 14.07], [-3.75, 5.06, 14.07], [-3.75, 5.06, 17.3], [-5.0, 5.78, 17.3], [-3.78, -0.69, 20.62], [-3.78, 5.09, 20.63], [-3.81, 5.14, 23.99], [-3.81, -0.65, 23.98], [-11.24, -0.72, 7.38], [-9.99, -1.44, 7.38], [-10.02, -1.45, 10.7], [-11.27, -0.73, 10.7], [-11.26, -0.72, 14.07], [-10.01, -1.44, 14.07], [-10.01, -1.44, 17.3], [-11.26, -0.72, 17.3], [-11.28, -0.69, 20.6], [-10.03, -1.41, 20.6], [-10.06, -1.38, 23.88], [-11.31, -0.65, 23.9], [-1.23, 3.61, 7.38], [-11.24, 0.72, 7.38], [-11.27, 0.71, 10.7], [-1.26, 3.6, 10.7], [-1.25, 3.61, 14.07], [-11.26, 0.72, 14.07], [-11.26, 0.72, 17.3], [-1.25, 3.61, 17.3], [-1.27, 3.64, 20.61], [-11.28, 0.75, 20.6], [-11.31, 0.79, 23.89], [-1.31, 3.68, 23.89], [-2.49, 5.78, 7.38], [-1.23, 5.06, 7.38], [-1.26, 5.05, 10.7], [-2.51, 5.77, 10.7], [-2.5, 5.78, 14.07], [-1.25, 5.06, 14.07], [-1.25, 5.06, 17.3], [-2.5, 5.78, 17.3], [-2.52, 5.81, 20.62], [-1.27, 5.09, 20.61], [-1.3, 5.13, 23.91], [-2.56, 5.85, 23.93], [-8.59, -1.15, 45.83], [-7.78, 4.67, 46.04], [-0.48, 2.05, 46.35], [-5.53, 3.55, 45.88], [-9.53, 0.8, 45.52], [-6.49, 4.47, 45.17], [-11.1, 0.7, 45.28], [-4.76, -0.64, 44.69], [-11.57, 2.19, 45.08], [-6.82, 3.67, 43.84], [-11.32, -0.04, 43.92], [-5.74, 1.49, 44.33], [-1.47, 5.82, 44.02], [-7.64, -0.27, 43.99], [-3.05, 4.39, 43.79], [-3.74, 1.97, 43.81], [-10.38, 4.37, 43.88], [-8.33, -1.17, 42.93], [-3.33, 3.15, 42.92], [-8.6, 4.62, 42.02], [-2.19, 2.73, 42.03], [-4.43, 3.49, 41.89], [-9.24, -0.47, 41.93], [-6.36, 4.77, 41.91], [-11.24, 0.62, 41.82], [-5.83, 0.82, 42.03], [-12.04, 2.96, 42.01], [-7.03, 2.86, 41.31], [-0.65, 0.67, 41.52], [-6.37, 1.6, 40.8], [-1.37, 5.94, 40.79], [-7.45, 0.88, 39.99], [-2.45, 5.21, 39.99], [-5.28, 1.87, 39.73], [-11.53, 4.04, 39.73], [-8.33, -1.12, 39.69], [-3.33, 3.22, 39.69], [-7.26, 4.89, 39.68], [-1.0, 2.72, 39.68], [-4.88, 4.74, 39.41], [-9.88, 0.4, 39.41], [-6.16, 4.9, 38.61], [-11.16, 0.56, 38.61], [-4.87, -0.33, 37.77], [-11.13, 1.83, 37.77], [-6.38, 3.8, 37.55], [-11.38, -0.53, 37.55], [-6.15, 1.44, 37.5], [-1.15, 5.77, 37.5], [-7.78, -0.29, 37.46], [-2.77, 4.05, 37.46], [-4.05, 2.04, 37.25], [-10.31, 4.2, 37.25], [-8.3, -1.28, 36.41], [-3.3, 3.05, 36.41], [-8.45, 4.56, 35.59], [-2.19, 2.39, 35.59], [-4.16, 3.73, 35.34], [-9.17, -0.6, 35.34], [-6.29, 4.78, 35.32], [-11.3, 0.45, 35.32], [-5.71, 0.56, 35.28], [-11.97, 2.73, 35.28], [-6.83, 2.66, 35.04], [-0.58, 0.49, 35.04], [-6.32, 1.49, 34.21], [-1.31, 5.83, 34.21], [-7.45, 0.88, 33.41], [-2.45, 5.21, 33.41], [-5.28, 1.87, 33.14], [-11.53, 4.04, 33.14], [-8.33, -1.12, 33.11], [-3.33, 3.22, 33.11], [-7.26, 4.89, 33.09], [-1.0, 2.72, 33.09], [-4.88, 4.74, 32.82], [-9.88, 0.4, 32.82], [-6.16, 4.93, 32.02], [-11.16, 0.69, 32.02], [-4.82, -0.31, 31.18], [-11.08, 2.04, 31.3], [-6.43, 3.86, 30.91], [-11.42, -0.3, 30.83], [-6.11, 1.41, 30.85], [-1.3, 5.86, 31.02], [-7.61, -0.46, 30.97], [-2.56, 3.92, 30.98], [-3.98, 2.05, 30.86], [-10.56, 4.38, 30.41], [-8.4, -1.08, 29.78], [-3.24, 3.02, 29.94], [-8.66, 4.77, 28.82], [-2.25, 2.33, 28.97], [-4.17, 3.8, 29.0], [-9.14, 0.05, 29.05], [-6.55, 4.66, 28.77], [-11.2, 0.56, 28.73], [-5.36, 0.9, 28.73], [-1.43, 5.19, 28.93], [-7.11, 2.59, 28.48], [-0.18, 0.86, 27.62], [-6.18, 1.64, 27.61], [-1.67, 5.83, 27.53], [-6.85, 0.71, 26.69], [-3.19, 5.58, 27.16], [-5.28, 2.69, 26.82], [-12.09, 2.84, 26.58], [-3.26, 3.4, 26.92]], "largest_force_eV_per_A": 0.065}, "notes_on_the_results": {"warnings": ["BiPO₄'s bare levels, and so the dipole, are those of its partly filled plane, and may be far from a real surface's. So may the line-up, where the crystals hardly bond.", "The joined cell has rearranged, moving an atom of O in BiPO₄ by 1.3 Å, and another search could end elsewhere.", "Alone, the slab of BiPO₄ has rearranged, moving an atom of O by 1.4 Å, much as in the joined cell. Its bare levels are that slab's, and the work is measured against it.", "The comparison with measurements had no search of the whole zone, and took every spin–orbit shift from r²SCAN, so it doesn't test how the edges of BiPO₄ are found here."]}, "run_times": ["structure search with the learned potential PET-MAD and D3 (276 atoms): 1,392 s on 16 vCPUs (AMD EPYC).", "r²SCAN+rVV10 potentials and edges of a bulk crystal in our DFT code, 2 runs (4 to 18 atoms): 3 to 7 s each on 16 vCPUs (AMD EPYC).", "HSE06 band edges of a bulk crystal in our DFT code, 2 runs (4 to 18 atoms): 4 to 23 s each on 16 vCPUs (AMD EPYC).", "r²SCAN+rVV10 relaxation of a slab in our DFT code, 3 runs (108 to 276 atoms): 135 to 1,285 s each on 16 vCPUs (AMD EPYC).", "r²SCAN+rVV10 single point of a slab in our DFT code, 3 runs (108 to 276 atoms): 42 to 242 s each on 16 vCPUs (AMD EPYC).", "HSE06 band edges of BN, at listed points and over the zone, in our DFT code (4 atoms): 6 s on 16 vCPUs (AMD EPYC).", "HSE06 band edges of BiPO₄, at listed points and over the zone, in our DFT code (18 atoms): 28 s on 16 vCPUs (AMD EPYC).", "HSE06 band edges of BiPO₄ over the zone, without and with spin–orbit coupling, each started from r²SCAN, in our DFT code (18 atoms): 442 s on 16 vCPUs (Intel Xeon)."]}